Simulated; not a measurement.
{"formula": "Ta6C5", "space_group": "P3_112", "property": "orbital make-up of the electronic states", "method": {"name": "r²SCAN, with Löwdin's projections of the states", "program": "our DFT code", "known_error": "In our tests on 61 crystals, our DFT code and VASP agreed within 0.05 eV on a centre and 1 point on a share nine times in ten, but another choice of orbitals often changes a share by 10 to 60% of itself, and typically moves a centre by 0.1 eV, or by 0.3 for an early metal's d and 0.7 for a metal's p."}, "notes": ["Our DFT code projects the states on free atoms' orbitals, made orthogonal by Löwdin's method, and our own script averages over energy, so counts and shares are approximate.", "A shell's centre is the mean energy of the middle 80% of its filled states, over all its element's atoms, and its marks are the means around their 10% and 90% points. Its count includes its share of the bonds, so a formally empty shell has one too.", "Energies are from the Fermi level, and states are counted down to −17 eV. A shell may have gaps between its marks, so its centre is a mean and needn't be a level. Weight in a distant band can pull a mark far out, and the centre too.", "Densities of states are of both spins, and are converged to about 5%, except beside narrow peaks and in dips. Those at the Fermi level are averaged over about 0.1 eV, so beside a steep edge they take in its tail.", "The rest of the states lies in shells that aren't named, such as most elements' outer s, or in no orbital, as between the atoms. Most metals' empty p shells aren't projected on, so their neighbours' counts and shares take in part of that weight.", "These states are calculated without spin–orbit coupling, which would split Ta 5d."], "structure": {"cell": {"a": 5.452, "c": 15.368}, "sites": [["Ta", "6c", 0.0962, 0.2077, 0.9174], ["Ta", "6c", 0.0943, 0.5408, 0.2542], ["Ta", "6c", 0.4429, 0.205, 0.7496], ["C", "3a", 0.11, 0.89, "1/3"], ["C", "3a", 0.4438, 0.5562, "1/3"], ["C", "3a", 0.7772, 0.2228, "1/3"], ["C", "3b", 0.1137, 0.8863, "5/6"], ["C", "3b", 0.778, 0.222, "5/6"]], "relaxed_in": "r²SCAN", "starting_structure": "a guess, made by putting other elements into another crystal's structure, and relaxing or resizing it with learned potentials"}, "values": {"filled_shells": {"Ta 5d": {"electrons_per_atom": 3.8, "centre_eV": null, "lower_mark_eV": null, "upper_mark_eV": -1.0}, "C 2p": {"electrons_per_atom": 3.3, "centre_eV": -5.29, "lower_mark_eV": -7.4, "upper_mark_eV": -3.1}}, "states_at_the_fermi_level_per_eV_per_atom": 0.25, "mean_states_per_eV_per_atom_in_ranges_from_the_fermi_level": {"−1.5 to 0 eV": 0.25, "−0.3 to 0 eV": 0.3, "0 to 0.3 eV": 0.28, "0 to 1.5 eV": 0.4}, "shares_at_the_fermi_level_percent": {"Ta 5d": 78, "C 2p": 17, "the rest": 5}, "states_at_the_fermi_level_per_eV_per_atom_of_its_element": {"Ta 5d": 0.36, "C 2p": 0.094}}, "ground_state": {"method": "r²SCAN", "program": "our DFT code", "energy_above_hull_meV_per_atom": 0, "magnetic_order": "none"}, "notes_on_the_results": {"notes": ["Part of Ta 5d lies far down, among the s bands, which pull its lower mark down to −10.4 eV, and can pull its centre too, which comes out at −4.56 eV, so neither is given as a value.", "Within 1.5 eV of the Fermi level the density of states, per eV and atom and averaged over about 0.1 eV, is highest (0.50) at the upper end of that range. Within 1.5 eV of the Fermi level it is lowest (0.15) at −0.70 eV."]}, "run_times": {"this_property": ["Our DFT code, r²SCAN single point with density of states (33 atoms, 192 k-points, 980-point k-mesh for the density of states): 2.6 min on 16 vCPUs (AMD EPYC)."]}}